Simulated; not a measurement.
{"formula": "PdSb2O6", "space_group": "P4_2/mnm", "property": "orbital make-up of the electronic states", "method": {"name": "r²SCAN, with Löwdin's projections of the states", "program": "our DFT code", "known_error": "In our tests on 61 crystals, our DFT code and VASP agreed within 0.05 eV on a centre and 1 point on a share nine times in ten, but another choice of orbitals often changes a share by 10 to 60% of itself, and typically moves a centre by 0.1 eV, or by 0.3 for an early metal's d and 0.7 for a metal's p."}, "notes": ["Our DFT code projects the states on free atoms' orbitals, made orthogonal by Löwdin's method, and our own script averages over energy, so counts and shares are approximate.", "A shell's centre is the mean energy of the middle 80% of its filled states, over all its element's atoms, and its marks are the means around their 10% and 90% points. Its count includes its share of the bonds, so a formally empty shell has one too.", "What a shell has below the lowest energy that is counted, as in the 2s bands of N, O and F, is left out, so its count can be short.", "Energies are from the valence-band top, and states are counted down to −12 eV, or −17 for Sb 5s. A shell may have gaps between its marks, so its centre is a mean and needn't be a level. Weight in a distant band can pull a mark far out, and the centre too.", "The shares of the highest filled and the lowest empty state are means over any states that are degenerate with them. Those within 0.3 eV can differ, since a flatter band nearby can outweigh that state.", "The rest of the states lies in shells that aren't named, such as most elements' outer s, or in no orbital, as between the atoms. Most metals' empty p shells aren't projected on, so their neighbours' counts and shares take in part of that weight.", "These states are calculated without spin–orbit coupling, which would split Sb 5p.", "The remaining notes are on the crystal's structure and ground state.", "r²SCAN can choose the wrong magnetic order, or give one to a crystal that really has none."], "caution": "The crystal's structure or ground state is in some doubt; see the notes after the results.", "structure": {"cell": {"a": 4.765, "c": 9.474}, "sites": [["Pd", "2a", 0, 0, 0], ["Sb", "4e", 0, 0, 0.3321], ["O", "4f", 0.3182, 0.3182, 0], ["O", "8j", 0.2962, 0.2962, 0.3199]], "relaxed_in": "r²SCAN", "starting_structure": "a guess, made by putting other elements into another crystal's structure, and relaxing or resizing it with learned potentials"}, "values": {"filled_shells": {"Pd 4d": {"electrons_per_atom": 8.4, "centre_eV": -2.38, "lower_mark_eV": -5.6, "upper_mark_eV": -0.5}, "Sb 5s": {"electrons_per_atom": 0.7, "centre_eV": -9.87, "lower_mark_eV": -11.3, "upper_mark_eV": -6.0}, "Sb 5p": {"electrons_per_atom": 1.1, "centre_eV": -6.46, "lower_mark_eV": -8.3, "upper_mark_eV": -3.9}, "O 2p": {"electrons_per_atom": 5.0, "centre_eV": -4.29, "lower_mark_eV": -7.8, "upper_mark_eV": -1.9}}, "shares_within_0.3_eV_of_the_valence_band_top_percent": {"Pd 4d": 49, "O 2p": 42, "Sb 5p": 1, "Sb 5s": 1, "the rest": 7}, "shares_within_0.3_eV_of_the_conduction_band_bottom_percent": {"Sb 5s": 38, "O 2p": 24, "Pd 4d": 2, "Sb 5p": 1, "the rest": 36}, "shares_of_the_highest_filled_state_percent": {"Pd 4d": 49, "O 2p": 44, "Sb 5p": 2, "the rest": 6}, "shares_of_the_lowest_empty_state_percent": {"Sb 5s": 34, "O 2p": 22, "Pd 4d": 6, "the rest": 37}}, "ground_state": {"method": "r²SCAN", "program": "our DFT code", "energy_above_hull_meV_per_atom": 0, "magnetic_order": "antiferromagnetic"}, "notes_on_the_results": {"notes": ["The remaining notes are on the crystal's structure and ground state.", "The ground state's band edges weren't searched for again with spin–orbit coupling, so its gap with that may be too wide.", "Without a U, the gap in r²SCAN of a compound with moments on an open d shell can be several times too narrow."]}, "run_times": {"this_property": ["Our DFT code, r²SCAN single point with density of states (36 atoms, 54 k-points, 432-point k-mesh for the density of states, spin-polarised): 2.5 min on 16 vCPUs (AMD EPYC)."]}}